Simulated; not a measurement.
{"series": "Wet etching by F⁻, with 3 further water molecules: SiR with three bridges to the cage Si₄(NH)₆", "what_changes": "the group R on the centre", "about": "These values are gathered from the members' own records, and the series may have further members that aren't given here. A pair of members is compared in the methods that have both. The methods disagree on it if two put it in opposite orders, each by more than any stated margin, and it's otherwise too close to tell if one is within that margin. Signs are counted likewise. A percentage is null where the mean size is within the margin. Agreement between methods doesn't show that they're right.", "quantities": [{"quantity": "the free-energy barrier at 25 °C, in kJ/mol, as the largest rise from the separate reactants, their complex or an intermediate", "methods_and_checks": ["Each cluster is a free molecule, whose name gives the bond that breaks after a dash, or as atoms 1 and 2 of its SMILES, and one step's rate isn't a film's etch rate. The functionals' values are def2-TZVPD single points by PySCF 2.15.1, in SMD water unless another continuum is named, on B3LYP-D4's structures, which a learned potential proposed, and with B3LYP-D4's vibrations. Any CCSD(T) is Psi4 1.11's DLPNO, with MP2's correction to the basis limit and ωB97M-V's solvation. The separate reactants are the cluster alone, and the etchant with its waters, each at 1 mol/L but for water, which is pure. Every method's barrier is along the path whose top is the lowest found by ωB97M-V, though it may start from a minimum beside that path, and every method's highest free energy is on that same path, which needn't be the lowest by the other methods. These calculations missed their check against measurements. ωB97M-V's barriers are 13 kJ/mol (17%) off on average for molecules in water, and order 49 of 53 clearly different pairs rightly, but its differences are about as far off as the measured ones are large. Against films' etch rates it's 27 kJ/mol (30%) off for Si, Ge and their compounds, and 44 (54%) too low for metals' oxides. It orders only 24 of 35 clear pairs of films rightly, and wrongly makes nitride faster than silica in dilute HF, and Ge slower than Si in H₂O₂."], "members": [{"member": "Si(NH₂)–NH at a corner of the cage Si₄(NH)₆, whose other corners bear H", "note": "Associative.", "ωB97M-V": 55.4, "PBE0-D3(BJ)": 55.2, "r²SCAN-D4": 50.0, "LC-ωPBE-D3(BJ)": 57.1, "ωB97M-V in C-PCM": 59.3}, {"member": "Si(OH)–NH at a corner of the cage Si₄(NH)₆, whose other corners bear H", "note": "Associative.", "ωB97M-V": 54.1, "PBE0-D3(BJ)": 47.7, "r²SCAN-D4": 42.1, "LC-ωPBE-D3(BJ)": 53.7, "ωB97M-V in C-PCM": 56.1}, {"member": "SiF–NH at a corner of the cage Si₄(NH)₆, whose other corners bear H", "note": "Associative.", "ωB97M-V": 59.1, "PBE0-D3(BJ)": 58.8, "r²SCAN-D4": 54.4, "LC-ωPBE-D3(BJ)": 61.1, "ωB97M-V in C-PCM": 61.8}, {"member": "SiH–NH at a corner of the cage Si₄(NH)₆, whose other corners bear H", "note": "Associative.", "ωB97M-V": 53.1, "PBE0-D3(BJ)": 51.4, "r²SCAN-D4": 48.4, "LC-ωPBE-D3(BJ)": 53.7, "ωB97M-V in C-PCM": 55.5}], "agreement": {"margin": 4.0, "all methods": {"on_each_member's_sign": {"agree": 4, "disagree": 0}, "on_each_pair's_order": {"agree": 2, "disagree": 0, "too_close_to_tell": 4}}, "PBE0-D3(BJ) against ωB97M-V": {"on_each_member's_sign": {"agree": 4, "disagree": 0}, "on_each_pair's_order": {"agree": 2, "disagree": 0, "too_close_to_tell": 4}, "mean_difference": -2.15, "mean_absolute_difference_as_percent_of_the_mean_size": 3.9, "mean_absolute_difference_in_changes_between_members_as_percent_of_their_mean_size": null}, "r²SCAN-D4 against ωB97M-V": {"on_each_member's_sign": {"agree": 4, "disagree": 0}, "on_each_pair's_order": {"agree": 2, "disagree": 0, "too_close_to_tell": 4}, "mean_difference": -6.7, "mean_absolute_difference_as_percent_of_the_mean_size": 12.1, "mean_absolute_difference_in_changes_between_members_as_percent_of_their_mean_size": null}, "LC-ωPBE-D3(BJ) against ωB97M-V": {"on_each_member's_sign": {"agree": 4, "disagree": 0}, "on_each_pair's_order": {"agree": 2, "disagree": 0, "too_close_to_tell": 4}, "mean_difference": 0.975, "mean_absolute_difference_as_percent_of_the_mean_size": 2.1, "mean_absolute_difference_in_changes_between_members_as_percent_of_their_mean_size": null}, "ωB97M-V in C-PCM against ωB97M-V": {"on_each_member's_sign": {"agree": 4, "disagree": 0}, "on_each_pair's_order": {"agree": 2, "disagree": 0, "too_close_to_tell": 4}, "mean_difference": 2.75, "mean_absolute_difference_as_percent_of_the_mean_size": 5.0, "mean_absolute_difference_in_changes_between_members_as_percent_of_their_mean_size": null}}}, {"quantity": "the path's highest free energy above the separate reactants at 25 °C, in kJ/mol", "methods_and_checks": ["Each cluster is a free molecule, whose name gives the bond that breaks after a dash, or as atoms 1 and 2 of its SMILES, and one step's rate isn't a film's etch rate. The functionals' values are def2-TZVPD single points by PySCF 2.15.1, in SMD water unless another continuum is named, on B3LYP-D4's structures, which a learned potential proposed, and with B3LYP-D4's vibrations. Any CCSD(T) is Psi4 1.11's DLPNO, with MP2's correction to the basis limit and ωB97M-V's solvation. The separate reactants are the cluster alone, and the etchant with its waters, each at 1 mol/L but for water, which is pure. Every method's barrier is along the path whose top is the lowest found by ωB97M-V, though it may start from a minimum beside that path, and every method's highest free energy is on that same path, which needn't be the lowest by the other methods. These calculations missed their check against measurements. ωB97M-V's barriers are 13 kJ/mol (17%) off on average for molecules in water, and order 49 of 53 clearly different pairs rightly, but its differences are about as far off as the measured ones are large. Against films' etch rates it's 27 kJ/mol (30%) off for Si, Ge and their compounds, and 44 (54%) too low for metals' oxides. It orders only 24 of 35 clear pairs of films rightly, and wrongly makes nitride faster than silica in dilute HF, and Ge slower than Si in H₂O₂."], "members": [{"member": "Si(NH₂)–NH at a corner of the cage Si₄(NH)₆, whose other corners bear H", "ωB97M-V": 55.4, "PBE0-D3(BJ)": 55.2, "r²SCAN-D4": 50.0, "LC-ωPBE-D3(BJ)": 57.1, "ωB97M-V in C-PCM": 59.3}, {"member": "Si(OH)–NH at a corner of the cage Si₄(NH)₆, whose other corners bear H", "ωB97M-V": 54.1, "PBE0-D3(BJ)": 47.7, "r²SCAN-D4": 42.1, "LC-ωPBE-D3(BJ)": 53.7, "ωB97M-V in C-PCM": 56.1}, {"member": "SiF–NH at a corner of the cage Si₄(NH)₆, whose other corners bear H", "ωB97M-V": 59.1, "PBE0-D3(BJ)": 58.8, "r²SCAN-D4": 54.4, "LC-ωPBE-D3(BJ)": 61.1, "ωB97M-V in C-PCM": 61.8}, {"member": "SiH–NH at a corner of the cage Si₄(NH)₆, whose other corners bear H", "ωB97M-V": 53.1, "PBE0-D3(BJ)": 51.4, "r²SCAN-D4": 48.4, "LC-ωPBE-D3(BJ)": 53.7, "ωB97M-V in C-PCM": 55.5}], "agreement": {"margin": 4.0, "all methods": {"on_each_member's_sign": {"agree": 4, "disagree": 0}, "on_each_pair's_order": {"agree": 2, "disagree": 0, "too_close_to_tell": 4}}, "PBE0-D3(BJ) against ωB97M-V": {"on_each_member's_sign": {"agree": 4, "disagree": 0}, "on_each_pair's_order": {"agree": 2, "disagree": 0, "too_close_to_tell": 4}, "mean_difference": -2.15, "mean_absolute_difference_as_percent_of_the_mean_size": 3.9, "mean_absolute_difference_in_changes_between_members_as_percent_of_their_mean_size": null}, "r²SCAN-D4 against ωB97M-V": {"on_each_member's_sign": {"agree": 4, "disagree": 0}, "on_each_pair's_order": {"agree": 2, "disagree": 0, "too_close_to_tell": 4}, "mean_difference": -6.7, "mean_absolute_difference_as_percent_of_the_mean_size": 12.1, "mean_absolute_difference_in_changes_between_members_as_percent_of_their_mean_size": null}, "LC-ωPBE-D3(BJ) against ωB97M-V": {"on_each_member's_sign": {"agree": 4, "disagree": 0}, "on_each_pair's_order": {"agree": 2, "disagree": 0, "too_close_to_tell": 4}, "mean_difference": 0.975, "mean_absolute_difference_as_percent_of_the_mean_size": 2.1, "mean_absolute_difference_in_changes_between_members_as_percent_of_their_mean_size": null}, "ωB97M-V in C-PCM against ωB97M-V": {"on_each_member's_sign": {"agree": 4, "disagree": 0}, "on_each_pair's_order": {"agree": 2, "disagree": 0, "too_close_to_tell": 4}, "mean_difference": 2.75, "mean_absolute_difference_as_percent_of_the_mean_size": 5.0, "mean_absolute_difference_in_changes_between_members_as_percent_of_their_mean_size": null}}}]}